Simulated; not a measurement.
{"formula": "Ba2RhN2", "space_group": "I4/mmm", "property": "a calculation that gave no result", "of": {"calculation": "magnetocrystalline anisotropy", "settings": {"functional": "r2SCAN", "self-consistent": false}}, "method": {"name": "magnetocrystalline anisotropy, for the crystal as relaxed in r²SCAN", "program": "dft"}, "notes": ["The remaining notes are on the crystal's structure and ground state.", "r²SCAN can give a metal moments that are too large, or that the real one lacks, and can choose the wrong order."], "caution": "The crystal's structure or ground state is in some doubt; see the notes after the results.", "structure": {"cell": {"a": 4.138, "c": 13.09}, "sites": [["Ba", "4e", 0, 0, 0.3574], ["Rh", "2a", 0, 0, 0], ["N", "4e", 0, 0, 0.1409]], "relaxed_in": "r²SCAN", "starting_structure": "a guess, made by putting other elements into a structure that a learned potential had relaxed, and scaling its cell"}, "ground_state": {"method": "r²SCAN", "program": "dft", "energy_above_hull_meV_per_atom": 101, "magnetic_order": "ferromagnetic"}, "notes_on_the_results": {"notes": ["The anisotropy is not settled, since the spins' response to spin–orbit coupling could not be solved.", "The remaining notes are on the crystal's structure and ground state.", "A distortion to a lower symmetry strains the crystal by up to 0.4%, which is averaged out in the structure that is given.", "The ground state leaves out spin–orbit coupling, which is strong on Rh, and can change or remove the moments, and with them the order and any gap."]}, "run_times": {"this_calculation": ["r²SCAN single point with force-theorem magnetic anisotropy, stopped by an error (5 atoms, 405 k-points, spin-polarised): 18 s on 16 vCPUs (AMD EPYC)."]}}